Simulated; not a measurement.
{"formula": "Rb2LiCmBr6", "space_group": "Fm-3m", "property": "effective masses", "method": {"name": "r²SCAN+rVV10 without spin–orbit coupling or phonons, as the bare bands' conductivity masses, averaged over each edge's carriers at 300 K", "program": "The DFT code and BoltzTraP2 26.3.1", "known_error": "We have no test on magnets or on bands as narrow as its electrons', whose masses depend strongly on the functional, and whose real carriers often hop as small polarons."}, "notes": ["The distance to the next band is the least at one k-point, among the states within 0.1 eV of the edge.", "A density-of-states mass is that of one band with both spins which would hold as many carriers.", "The moments are held in their order, which a real crystal may have lost at 300 K. Another order, even of nearly the same energy, can halve or double a heavy mass.", "Values are capped at 50 mₑ. A heavier mass is only rough, and the interpolation's noise can make it far too light.", "In reality an actinide's 5f bands are much changed by spin–orbit coupling and by correlation, which are left out, so the figures for any edge that is made of them are only a rough guide.", "Coordinates of k are in the reciprocal axes of the conventional cell.", "The remaining notes are on the crystal's structure and ground state.", "Nearly all the compounds of Cm from which the hull is built are copies of like elements' compounds, so a missing competing phase is likelier than usual.", "The gap of a halide in r²SCAN+rVV10 is typically 25 to 35% too narrow, by our tests.", "With spin–orbit coupling a gap in r²SCAN+rVV10 is usually too narrow, so it needn't be nearer the real one than the gap without.", "r²SCAN+rVV10 can choose the wrong magnetic order, or give one to a crystal that really has none."], "caution": "Some of these results are doubtful; see the notes after them.", "structure": {"cell": {"a": 10.965}, "sites": [["Rb", "8c", 0.25, 0.25, 0.25], ["Li", "4a", 0, 0, 0], ["Cm", "4b", 0.5, 0.5, 0.5], ["Br", "24e", 0.2431, 0, 0]], "relaxed_in": "r²SCAN+rVV10", "starting_structure": "a guess, made by putting other elements into another crystal's structure, with its cell estimated from like compounds, by learned potentials and a fit to DFT's volumes"}, "values": {"electron_mass_mₑ": "over 50", "electron_density_of_states_mass_mₑ": 17, "effective_density_of_conduction_states_at_300_K_per_cm3": 1.7e+21, "conduction_bottom_at": "Γ", "distance_to_the_next_conduction_band_of_its_spin_eV": 0.12, "distance_to_the_conduction_bottom_of_the_other_spin_eV": 0.96, "hole_mass_mₑ": 1.7, "hole_density_of_states_mass_mₑ": 7.8, "effective_density_of_valence_states_at_300_K_per_cm3": 5.5e+20, "valence_top_at": "near k = (0.28, 0.28, 0.06)", "distance_to_the_next_valence_band_of_its_spin_eV": 0.0, "distance_to_the_valence_top_of_the_other_spin_eV": 0.1}, "ground_state": {"method": "r²SCAN+rVV10", "program": "dft", "energy_above_hull_meV_per_atom": 37, "magnetic_order": "ferromagnetic", "kind_of_order_is_decided_in_this_method": false}, "notes_on_the_results": {"notes": ["Electrons, whose edge lies at Γ: 520 mₑ in all directions. Their density-of-states mass, that of one band with both spins which would hold as many carriers as all their valleys do, is 16.7 mₑ. At the edge's own wavevector, the next band of its spin lies 0.17 eV higher. Among the states within 0.1 eV of the edge, that vertical distance falls to about 0.12 eV. The other spin's edge lies about 0.96 eV higher.", "HSE06 puts the valence top at Γ, so the holes' masses may differ from these.", "HSE06 puts the conduction bottom in the other spin, so the electrons' masses may differ from these.", "The remaining notes are on the crystal's structure and ground state.", "The magnetic order is undecided, since the lowest states are too close to rank with confidence. The spins lie 7.8 Å or more apart and hardly couple, so they would be paramagnetic at all but the lowest temperatures."]}, "run_times": {"this_property": ["r²SCAN+rVV10 single point with band energies, 6 runs (10 atoms, 128 k-points, spin-polarised): from 12 s (bands at 16 k-points) to 44 s (bands at 320 k-points) on 16 vCPUs, summing to 3.1 min.", "r²SCAN+rVV10 single point with band energies (10 atoms, 128 k-points, bands at 1 k-point, spin-polarised): 44 s on 4 vCPUs (Intel Xeon).", "BoltzTraP2, band interpolation and Boltzmann transport (10 atoms, 16 bands, 462 irreducible k-points): 15 s on 4 vCPUs (Intel Xeon).", "Together these used 54 vCPU-minutes."]}}